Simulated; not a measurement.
{"formula": "Sr6MnN5", "space_group": "P6_3/mcm", "property": "magnetic ground state among collinear orders", "method": {"name": "r²SCAN", "program": "dft", "known_error": "On insulators without a U in our tests, it told rightly whether a magnet has a net moment or is an antiferromagnet in 124 of 135, missed measured ordered moments by 0.4 μB on average, and gave an order to 9 of 22 that really have none. Its competing phases and elements may have used one too. Put on one zero, their energies agreed within 0.13 meV per atom in nine of ten, but about one magnetic run in fifty ended in another state."}, "notes": ["The moments are spins alone, and a site's is that within a sphere whose radius is about 0.4 of its atom's shortest bond."], "caution": "Some of these results are doubtful; see the notes after them.", "values": {"magnetic_order": "antiferromagnetic", "kind_of_order_is_decided_in_this_method": true, "net_moment_μB_per_formula_unit": 0.0, "site_moments_μB": {"Mn": [1.72, -1.72]}, "list_of_orders": [{"order": "the ground state's order (spins opposed in all of the Mn–Mn pairs at 6.57 Å and 2/3 at 6.59 Å)", "energy_meV_per_magnetic_atom": -6.2}, {"order": "spins opposed in all of the Mn–Mn pairs at 6.57 Å and none at 6.59 Å", "energy_meV_per_magnetic_atom": -3.9}, {"order": "spins opposed in half of the Mn–Mn pairs at 6.57 Å and 2/3 at 6.59 Å", "energy_meV_per_magnetic_atom": -3.9}, {"order": "spins opposed in half of the Mn–Mn pairs at 6.57 Å and none at 6.59 Å", "energy_meV_per_magnetic_atom": -2.1}, {"order": "parallel spins", "energy_meV_per_magnetic_atom": 0}]}, "structure": {"cell": {"a": 6.593, "c": 13.14}, "sites": [["Sr", "12k", 0.3943, 0, 0.1202], ["Mn", "2a", 0, 0, 0.25], ["N", "4d", "1/3", "2/3", 0], ["N", "6g", 0.7293, 0, 0.25]], "relaxed_in": "r²SCAN", "starting_structure": "a guess, made by putting other elements into another crystal's structure, and relaxing or resizing it with learned potentials"}, "ground_state": {"method": "r²SCAN", "program": "dft", "energy_above_hull_meV_per_atom": 11}, "notes_on_the_results": {"notes": ["By their coarse meshes of k-points, the list's energies can be several meV off.", "Spins are opposed in all of the Mn–Mn pairs at 6.57 Å and in 2/3 at 6.59 Å. The spins form alternating (102) layers, 4.3 Å apart. With its spins parallel, the net moment is 2.00 μB per formula unit, which counts the spin outside the spheres too.", "This is the lowest state found from seven collinear starts. The list's distances and energies, per Mn, are from rougher runs with fewer k-points, on the structure relaxed from parallel spins. With the full k-points, and relaxed only where that promised a gain, this state lies 5.9 meV per Mn below parallel spins. Relaxing this order promised next to no gain, so its structure is the one to which the parallel start relaxed. The list leaves out further states, from −1.5 up.", "Without a U, the gap in r²SCAN of a compound with moments on an open d shell can be several times too narrow."]}}